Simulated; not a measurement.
{"property": "nucleation of a metal on a surface: a small cluster, flat against heaped", "metal": "Al", "atoms": 2, "substrate": "Al(111)", "series": ["Al clusters on Al(111), by the number of atoms", "Clusters of 2 atoms on Al(111), by the metal", "Clusters of 2 Al atoms, by the substrate"], "slab": "The slab was cut from the bulk crystal, and its lowest 32 atoms are held. Its cell has 64 atoms.", "method": "Plane-wave PAW DFT, with a dipole correction, a 3×3 k-mesh and 0.15 eV of Gaussian smearing, from which the energies are extrapolated to none. r²SCAN+rVV10 (cutoff 450 eV) chose the structures. RPBE (420 eV) and PBEsol (420 eV) relaxed those again wherever they give a value, with no wider search. Each of these has its own lattice constant. In the DFT code each final energy had a search for lower electronic states with collinear spins, which doesn't try every magnetic order. There is no spin–orbit, zero-point or thermal term, and no vibrations were calculated. The free atom is in each method's lowest state, which needn't be the real atom's.", "search": "The learned potentials PET-MAD-S v1.6.0 and PET-OMat-S v1.0.0 (with D3) relaxed 200 random, grown and altered starts, and any that split or came within 4.3 Å of its periodic image was dropped. r²SCAN+rVV10 at 450 eV on a 2×2 k-mesh shifted off Γ began to relax 7 of their low structures, and went on with 4, of which 2 had the full settings. A potential also chose some of the relaxations' steps, but every structure here ends on DFT's own forces (at most 0.06 eV/Å, or 0.08 in the other relaxed methods).", "definitions": "A cluster is heaped if an atom sits on top of others, or stands over 1.2 Å above one and clearly further from the slab, so an upright one counts. Any other is called flat, and can be tilted, puckered or even three-dimensional. Either may be a saddle. One under which a bond of the slab has parted counts apart, as reacted. Reactions, alloying and defects weren't searched for. But for their difference, the energies are of the lower of flat and heaped, and a positive binding is a gain.", "known_errors": "This method missed our own marks against measurements. In r²SCAN+rVV10, dimers' binding on metals had a median error of 47% (0.09 eV; always guessing the measured median gives 34%), too strong in 6 of 14, with the right sign in 10 of 11 changes over 0.1 eV. Lone atoms' binding, nearly all on metals, had a median error of 26% (0.53 eV; always guessing the measured median gives 15%), too strong in 21 of 26, with the right sign in 48 of 62 changes over 0.1 eV. Whether the flat cluster of six is the lower gave the observed wetting in 50 of 59 pairs, and wrongly said 'wets' in 9 and 'does not wet' in 0, while guessing that metals alone are wetted gets 50. No nitride, silica or passivated face was among these. A search of twice the effort from another seed, on 25 random pairs of this sort, ended over 0.1 eV lower for 8 of 129 structures and as much higher for 1 (by at most 1.2 eV, or 11% of that one's binding against free atoms). It found 6 forms that the first hadn't, and missed 3. With a denser mesh (and a metal one layer thicker) or a wider sheet, the binding per atom of 12 clusters of four against free atoms moved by at most 0.09 eV (2%). Heaped less flat moved by at most 0.11 eV (10% of its mean size), but for one case whose new search missed the lowest heap, by 2.0 eV.", "energies_eV": {"binding per atom, against lone adatoms": {"r²SCAN+rVV10": 0.2, "RPBE": 0.17, "PBEsol": 0.2}, "binding of the last atom, against a lone adatom": {"r²SCAN+rVV10": 0.41, "RPBE": 0.35, "PBEsol": 0.41}, "energy per atom over the bulk metal": {"r²SCAN+rVV10": 0.67, "RPBE": 0.53, "PBEsol": 0.63}, "binding per atom, against free atoms": {"r²SCAN+rVV10": 3.07, "RPBE": 2.63, "PBEsol": 3.18}}, "agreement_on_the_sign": {"binding per atom, against lone adatoms": "all 3 methods agree"}, "forms_not_found": {"heaped": "The potentials' search gave no heaped structure, so DFT tried none."}, "structures_in_r²SCAN+rVV10": {"surface_cell_ang": [[11.28, 0.0], [5.64, 9.77]], "flat": {"shape": "a line", "raised_atoms": 0, "distances_between_neighbours_ang": [2.64], "each_atom's_nearest_in_the_slab_ang": ["Al 2.63, Al 2.64, Al 2.79", "Al 2.62, Al 2.65, Al 2.80"], "heights_over_the_clean_slab's_highest_atom_but_H_ang": [2.0, 2.01], "largest_move_of_a_slab_atom_but_H_ang": 0.27, "atoms'_Hirshfeld_moments_muB": [0.0, 0.0], "moment_of_the_cell_muB": 0.0, "work_function_eV": 4.22, "binding_within_the_cluster_lifted_off_and_frozen_eV": 1.63, "binding_of_that_frozen_cluster_to_the_slab_eV": 4.51, "distance_to_its_periodic_image_ang": 9.1, "atoms_from_its_middle_ang": ["Al 1.15 -0.65 0.00", "Al -1.15 0.65 0.00"], "nearest_slab_atoms_ang": ["Al -2.78 0.24 -2.01", "Al 1.61 -2.29 -2.01", "Al 0.20 0.35 -2.26", "Al 2.98 0.26 -1.91", "Al -1.26 2.70 -1.89", "Al -1.22 -2.10 -1.87"]}}, "lone_adatom": {"binding_against_the_free_atom_eV": {"r²SCAN+rVV10": 2.87, "RPBE": 2.45, "PBEsol": 2.97}, "in_r²SCAN+rVV10": {"each_atom's_nearest_in_the_slab_ang": ["Al 2.64, Al 2.64, Al 2.64"], "heights_over_the_clean_slab's_highest_atom_but_H_ang": [1.97], "largest_move_of_a_slab_atom_but_H_ang": 0.1, "atoms'_Hirshfeld_moments_muB": [0.0], "moment_of_the_cell_muB": 0.0, "work_function_eV": 4.2}}, "free_atom's_unpaired_electrons": {"r²SCAN+rVV10": 1.0, "RPBE": 1.0, "PBEsol": 1.0}, "bulk_metal_cohesive_energy_eV": {"r²SCAN+rVV10": 3.74, "RPBE": 3.16, "PBEsol": 3.81}, "clean_slab_in_r²SCAN+rVV10": {"work_function_eV": 4.14}, "run_times": ["search for a cluster's structures on the learned potential PET-MAD-S v1.6.0, 2 runs (65 to 66 atoms): 101 to 344 s each on 8 vCPUs (AMD EPYC, Intel Xeon).", "search for a cluster's structures on the learned potential PET-OMat-S v1.0.0, 2 runs (65 to 66 atoms): 62 to 170 s each on 8 vCPUs (AMD EPYC).", "r²SCAN+rVV10 points of a first look at a cluster (first steps chosen on PET-MAD-S v1.6.0, corrected to them), in the DFT code, 8 runs (65 to 66 atoms): 26 to 45 s each on 8 vCPUs (AMD EPYC).", "r²SCAN+rVV10 points of a first look at a cluster (first steps chosen on PET-OMat-S v1.0.0, corrected to them), in the DFT code, 4 runs (65 to 66 atoms): 26 to 33 s each on 8 vCPUs (AMD EPYC).", "r²SCAN+rVV10 points that relax a cluster, with the search for lower states (first steps chosen on PET-OMat-S v1.0.0, corrected to them), in the DFT code (66 atoms): 86 s on 16 vCPUs (AMD EPYC).", "r²SCAN+rVV10 points that relax a cluster, with the search for lower states (first steps chosen on PET-MAD-S v1.6.0, corrected to them), in the DFT code, 3 runs (65 to 66 atoms): 92 to 119 s each on 16 vCPUs (AMD EPYC).", "RPBE points that relax a cluster, with the search for lower states (first steps chosen on PET-MAD-S v1.6.0, corrected to them), in the DFT code, 2 runs (65 to 66 atoms): 40 to 52 s each on 16 vCPUs (AMD EPYC).", "PBEsol points that relax a cluster, with the search for lower states (first steps chosen on PET-MAD-S v1.6.0, corrected to them), in the DFT code, 2 runs (65 to 66 atoms): 45 to 47 s each on 16 vCPUs (AMD EPYC).", "r²SCAN+rVV10 single points of a cluster lifted off its slab, with the search for lower states, in the DFT code (2 atoms): 59 s on 8 vCPUs (AMD EPYC).", "r²SCAN+rVV10 relaxation of a bulk metal in the DFT code (1 atoms): 7 s on 8 vCPUs (AMD EPYC).", "r²SCAN+rVV10 relaxation of a clean slab (64 atoms): 83 s on 16 vCPUs (AMD EPYC).", "test of whether clusters break a slab's bonds, on the learned potential PET-MAD-S v1.6.0 (68 atoms): 82 s on 4 vCPUs (AMD EPYC).", "test of whether clusters break a slab's bonds, on the learned potential PET-OMat-S v1.0.0 (68 atoms): 48 s on 4 vCPUs (AMD EPYC).", "RPBE relaxation of a bulk metal in the DFT code (1 atoms): 6 s on 8 vCPUs (AMD EPYC).", "RPBE relaxation of a clean slab, 2 runs (64 atoms): 8 to 51 s each on 16 vCPUs (AMD EPYC).", "PBEsol relaxation of a bulk metal in the DFT code (1 atoms): 5 s on 8 vCPUs (AMD EPYC).", "PBEsol relaxation of a clean slab, 2 runs (64 atoms): 7 to 42 s each on 16 vCPUs (AMD EPYC).", "r²SCAN+rVV10 single point of a clean slab, with the search for lower states, in the DFT code (64 atoms): 96 s on 16 vCPUs (AMD EPYC).", "r²SCAN+rVV10 states of a free atom in the DFT code (1 atoms): 222 s on 8 vCPUs (AMD EPYC).", "RPBE single point of a clean slab, with the search for lower states, in the DFT code (64 atoms): 65 s on 16 vCPUs (AMD EPYC).", "RPBE states of a free atom in the DFT code (1 atoms): 41 s on 8 vCPUs (AMD EPYC).", "PBEsol single point of a clean slab, with the search for lower states, in the DFT code (64 atoms): 65 s on 16 vCPUs (AMD EPYC).", "PBEsol states of a free atom in the DFT code (1 atoms): 65 s on 8 vCPUs (AMD EPYC)."]}